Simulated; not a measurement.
{"material": "amorphous Al₄₉Y₄₂Si₉ oxide", "family": "silicate, aluminate and oxynitride glasses", "design": {"Al": 49, "Mg": 0, "Sr": 0, "La": 0, "Y": 42, "Sc": 0, "Ta": 0, "Ti": 0, "nitrogen": 0}, "nominal_atomic_percent": {"Al": 19.25, "Y": 16.5, "Si": 3.54, "O": 60.71}, "method": "One small cell of this glass, which a learned potential quenched from the melt. r²SCAN in the DFT code relaxed the atoms without spin, in a cell whose volume the potential had set, and HSE06 was run on the result. A gap lies between a cell's highest filled and lowest empty levels at Γ, so tail and defect states count. The formation energy is from the elements' crystals and O₂ and N₂ molecules, with no correction. The quench is many orders of magnitude faster than any real melt's, and the glass has no hydrogen or pores, so a deposited film may be denser or lighter. This composition may crystallise or unmix when it is really melted.", "check_against_measurements": "None of these values has been checked against measurements.", "atoms_in_the_cell": {"Al": 15, "O": 48, "Si": 3, "Y": 13}, "shows_crystalline_order": false, "formation_energy_ev_per_atom": -3.407, "r2scan_gap_ev": 4.287, "hse06_gap_ev": 5.3, "relaxation": {"converged": true, "steps": 8, "energy_change_ev": -0.087, "largest_force_left_ev_per_angstrom": 0.032}, "structure_from_the_learned_potential": {"cubic_cell_side_angstrom": 10.062, "positions_angstrom": {"Al": [[6.004, 7.028, 3.073], [5.33, 4.432, 5.098], [7.895, 8.769, 7.613], [5.226, 2.486, 2.605], [6.705, 0.069, 2.479], [8.679, 8.077, 0.454], [1.937, 7.561, 4.361], [0.451, 7.849, 6.804], [1.729, 8.619, 1.311], [8.281, 8.377, 4.462], [0.62, 5.001, 6.055], [0.801, 9.779, 8.707], [2.465, 3.03, 4.226], [2.72, 7.198, 8.932], [9.962, 3.352, 8.983]], "O": [[6.475, 3.831, 3.036], [5.416, 6.316, 1.562], [4.665, 0.166, 9.34], [4.559, 3.601, 1.217], [6.559, 7.711, 8.261], [3.89, 8.214, 8.064], [0.024, 8.153, 4.515], [9.11, 9.154, 9.164], [4.156, 3.463, 4.133], [2.072, 1.314, 4.565], [1.714, 3.514, 2.694], [2.025, 9.022, 3.009], [9.858, 1.739, 1.875], [8.281, 3.464, 9.528], [4.658, 5.138, 6.699], [7.295, 9.162, 0.902], [9.973, 4.489, 7.631], [9.227, 1.692, 5.086], [0.06, 7.975, 1.462], [3.435, 8.148, 5.062], [6.608, 1.596, 1.455], [5.862, 1.122, 3.846], [1.421, 6.598, 5.974], [4.763, 0.087, 6.504], [6.677, 3.412, 5.729], [0.082, 1.63, 8.604], [1.671, 3.664, 5.659], [7.378, 0.441, 7.857], [2.985, 7.55, 0.603], [1.935, 6.298, 3.109], [1.618, 10.015, 0.263], [5.49, 6.133, 4.501], [1.23, 7.874, 8.447], [9.426, 5.085, 4.831], [9.254, 4.243, 2.133], [3.842, 1.323, 2.201], [3.378, 5.58, 9.049], [1.059, 3.591, 0.257], [7.217, 8.779, 5.811], [3.937, 3.07, 8.456], [2.477, 0.532, 7.921], [7.754, 7.085, 3.37], [5.504, 8.741, 2.779], [0.32, 9.607, 6.86], [8.118, 6.411, 0.215], [8.182, 9.803, 3.424], [5.923, 4.887, 8.941], [8.892, 7.283, 7.141]], "Si": [[3.954, 9.902, 7.897], [4.459, 4.566, 8.253], [0.423, 3.222, 1.731]], "Y": [[3.323, 1.796, 0.128], [9.769, 6.237, 2.911], [0.921, 1.646, 6.506], [8.267, 3.427, 4.158], [5.438, 8.165, 0.106], [7.918, 5.627, 8.237], [6.772, 4.452, 0.949], [3.323, 5.363, 1.566], [8.014, 1.131, 9.804], [0.237, 0.338, 3.512], [5.147, 7.52, 6.259], [6.745, 1.12, 5.918], [3.862, 10.038, 3.954]]}}, "structure_relaxed_by_dft": {"cubic_cell_side_angstrom": 10.062, "positions_angstrom": {"Al": [[6.007, 7.04, 3.061], [5.341, 4.419, 5.055], [7.925, 8.775, 7.596], [5.196, 2.5, 2.648], [6.686, 0.1, 2.482], [8.688, 8.104, 0.475], [1.93, 7.567, 4.35], [0.457, 7.84, 6.84], [1.741, 8.632, 1.316], [8.284, 8.384, 4.424], [0.629, 5.012, 6.059], [0.817, 9.795, 8.721], [2.432, 3.029, 4.239], [2.722, 7.187, 8.929], [9.967, 3.363, 8.99]], "O": [[6.426, 3.867, 3.082], [5.417, 6.316, 1.554], [4.675, 0.152, 9.314], [4.544, 3.598, 1.228], [6.584, 7.699, 8.242], [3.906, 8.185, 8.063], [0.018, 8.155, 4.48], [9.133, 9.178, 9.191], [4.13, 3.433, 4.141], [2.045, 1.304, 4.564], [1.658, 3.507, 2.724], [2.047, 9.029, 3.013], [9.842, 1.742, 1.837], [8.29, 3.453, 9.533], [4.686, 5.143, 6.695], [7.266, 9.166, 0.892], [9.98, 4.5, 7.641], [9.184, 1.677, 5.112], [0.064, 8.016, 1.485], [3.423, 8.15, 5.066], [6.614, 1.643, 1.451], [5.873, 1.144, 3.853], [1.416, 6.614, 5.98], [4.771, 0.043, 6.492], [6.659, 3.388, 5.73], [0.107, 1.644, 8.615], [1.653, 3.654, 5.674], [7.395, 0.43, 7.857], [2.975, 7.541, 0.602], [1.923, 6.305, 3.095], [1.661, 10.029, 0.264], [5.491, 6.143, 4.492], [1.24, 7.889, 8.467], [9.445, 5.093, 4.824], [9.204, 4.231, 2.135], [3.862, 1.3, 2.185], [3.392, 5.578, 9.039], [1.039, 3.626, 0.279], [7.237, 8.77, 5.791], [3.949, 3.07, 8.442], [2.477, 0.486, 7.888], [7.755, 7.092, 3.335], [5.508, 8.751, 2.836], [0.27, 9.595, 6.875], [8.154, 6.428, 0.238], [8.181, 9.807, 3.39], [5.928, 4.88, 8.965], [8.904, 7.269, 7.169]], "Si": [[3.951, 9.875, 7.879], [4.482, 4.563, 8.245], [0.39, 3.234, 1.736]], "Y": [[3.344, 1.772, 0.124], [9.767, 6.231, 2.897], [0.88, 1.642, 6.487], [8.258, 3.434, 4.174], [5.462, 8.141, 0.043], [7.928, 5.639, 8.28], [6.759, 4.378, 0.968], [3.338, 5.377, 1.548], [8.032, 1.121, 9.807], [0.234, 0.331, 3.465], [5.149, 7.515, 6.237], [6.766, 1.122, 5.93], [3.864, 10.052, 3.977]]}}, "run_times": ["a learned potential's quench at 7 K/ps in LAMMPS, 4 melts to a run, 4 runs (400 to 402 atoms): 2,863 to 3,077 s each on 4 vCPUs (AMD EPYC).", "a learned potential's quench of 6 small cells in LAMMPS (79 atoms): 157 s on 4 vCPUs (Intel Xeon).", "r²SCAN relaxation, 6 runs (79 to 81 atoms): 23 to 53 s each on 16 vCPUs (AMD EPYC, Intel Xeon).", "r²SCAN single point, 6 runs (79 to 81 atoms): 6 to 10 s each on 16 vCPUs (AMD EPYC, Intel Xeon).", "HSE06 single point, 6 runs (79 to 81 atoms): 14 to 29 s each on 16 vCPUs (AMD EPYC, Intel Xeon)."]}